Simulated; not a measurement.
{"formula": "SnSb4Se7", "space_group": "P2_1/m", "property": "Bader charges", "method": {"name": "r²SCAN+rVV10, with Bader's analysis of the density", "program": "our DFT code", "known_error": "In our tests on over 100 crystals, our DFT code's and VASP's mean charges of an element differed by 0.01 e in the median, and by about 0.3 e at most, in perchlorates, where our DFT code's match a calculation with all the electrons."}, "notes": ["Sites are numbered by element in the order of the structure's list, and are given only where an element's atoms differ by 0.05 e or more.", "A Bader charge is not an oxidation state: in a salt it's usually smaller, and in an alloy it also counts how the atoms share the space.", "Our own script averages the atoms' charges, and gives any maximum of the density on a bond between two like atoms of a non-metal or metalloid to those atoms.", "The values leave out spin–orbit coupling."], "caution": "The crystal's structure or ground state is in some doubt; see the notes after the results.", "structure": {"cell": {"a": 11.651, "b": 4.019, "c": 14.764, "beta": 104.55}, "sites": [["Sn", "2e", 0.1232, 0.25, 0.2809], ["Sb", "2e", 0.4238, 0.25, 0.8779], ["Sb", "2e", 0.5526, 0.25, 0.617], ["Sb", "2e", 0.8341, 0.25, 0.0248], ["Sb", "2e", 0.8455, 0.25, 0.4612], ["Se", "2e", 0.0241, 0.25, 0.8939], ["Se", "2e", 0.0171, 0.25, 0.6143], ["Se", "2e", 0.2689, 0.25, 0.4605], ["Se", "2e", 0.3869, 0.25, 0.0442], ["Se", "2e", 0.5568, 0.25, 0.3204], ["Se", "2e", 0.7278, 0.25, 0.7643], ["Se", "2e", 0.7485, 0.25, 0.1761]], "relaxed_in": "r²SCAN+rVV10", "starting_structure": "a guess, made by putting other elements into another crystal's structure, and relaxing or resizing it with learned potentials"}, "values": {"mean_charges_e": {"Sn": 0.94, "Sb": 0.99, "Se": -0.7}, "charges_of_unlike_sites_e": {"Sb1": 1.01, "Sb2": 0.94, "Sb3": 1.0, "Sb4": 1.02, "Se1": -0.7, "Se2": -0.72, "Se3": -0.78, "Se4": -0.69, "Se5": -0.66, "Se6": -0.72, "Se7": -0.64}, "mean_basin_volumes_Å3": {"Sn": 24.1, "Sb": 24.2, "Se": 30.5}}, "ground_state": {"method": "r²SCAN+rVV10", "program": "our DFT code", "energy_above_hull_meV_per_atom": 8, "magnetic_order": "none"}, "notes_on_the_results": {"notes": ["The remaining notes are on the crystal's structure and ground state.", "In r²SCAN+rVV10, a gap as narrow as this crystal's is often half the real one, or less."]}, "run_times": {"this_property": ["Our DFT code, r²SCAN+rVV10 single point with Bader charges (24 atoms, 60 k-points): 44 s on 16 vCPUs (Intel Xeon)."]}}